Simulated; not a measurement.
{"material": "C2/m Ga₂O₃(100) on I4/mmm Ba₂SnO₄(001)", "family": "junctions of semiconductors and insulators", "design": {"substrate": "Ba2SnO4", "film": "Ga2O3", "fit": 1}, "method": "One abrupt interface between two stoichiometric slabs in vacuum, at 0 K, with the film strained to the substrate. Indices are on the axes of each space group's standard setting. Each crystal was relaxed beforehand in r²SCAN+rVV10 in VASP. The learned potential PET-MAD ranked its faces and endings, and with D3 chose the arrangement, and but for magnetic metals and some other magnets set the film's thinning and inner displacements and each slab's far face, which DFT holds as they are. r²SCAN+rVV10 in our DFT code (PAW, 480 eV, dipole correction) relaxed up to 6 Å on each side of the interface, and the same atoms of each slab alone, for up to three pairs of endings. The values are those of the pair with the highest work of separation less the cost of its two cuts, which is the potential's less what the bare slabs gain in DFT. Band edges are those of the unstrained bulk crystals in HSE06, plus any spin–orbit shift from r²SCAN in VASP, lined up by the atoms' potentials in each slab's middle, and followed to the interface along any field there.", "check_against_measurements": {"summary": "The valence offsets were compared with published measurements on 103 pairs, whatever face was measured, and the conduction offsets on 40, many of them derived from measured gaps. They were 0.91 and 0.93 eV off (root mean square). Half of the valence offsets were within 0.38 eV, but 19 missed by over 1 eV, and the worst by 3.9 eV. Sorted afterwards, those with a face that is said to be made neutral by a partly filled plane, or with a warning of a field, did no better than predicting no change, and those with a gap of over 6 eV were about 1.2 eV off. The work and the dipole are unchecked. About a fifth of the library was added after this comparison: most of its magnets, ordered alloys and semimetals, every crystal of over 24 atoms, and those with Pr, Nd or a noble gas.", "properties": {"valence offset": {"bar": "missed, with a mean error in a change of 0.92 eV, against a bar of 0.35 and 1.76 for predicting no change", "least_change_taken_as_resolved": "0.95 eV"}, "conduction offset": {"bar": "missed, with a mean error in a change of 0.70 eV, against a bar of 0.35 and 1.42 for predicting no change", "least_change_taken_as_resolved": "0.95 eV"}}}, "known_limit": "Our DFT code often warns that a k-mesh, which is shifted off Γ, lacks the crystal's symmetry. For 107 bulk crystals with that warning, the HSE06 gaps were within 0.1 eV of VASP's. Its effect on the slabs is untested.", "warnings": ["Nothing tests how far the two crystals would react in time, or whether this interface could be grown. Other faces, endings or oxygen contents can give very different values."], "substrate": {"formula": "Ba2SnO4", "space_group": "I4/mmm", "lattice_lengths_A": [4.144, 4.144, 13.277], "face": "(001)", "cells_in_the_ending": 1, "outer_planes_before_relaxing": "BaO, SnO₂ at 2.1 Å", "on_the_relaxed_bare_face": "each element's outermost atom lies at a depth of 0.0 Å for O, 0.1 Å for Ba and 2.0 Å for Sn", "hse06_gap_eV": 4.42, "r2scan_rvv10_gap_without_spin_orbit_coupling_eV": 3.47, "spin_orbit_coupling_included": true, "bare_ionisation_energy_eV": 4.86, "bare_electron_affinity_eV": 0.44}, "film": {"formula": "Ga2O3", "space_group": "C2/m", "lattice_lengths_A": [12.235, 3.04, 5.807], "face": "(100)", "cells_in_the_ending": 1, "outer_planes_before_relaxing": "GaO₂, Ga at 1.0 Å, O₂ at 2.1 Å", "on_the_relaxed_bare_face": "each element's outermost atom lies at a depth of 0.0 Å for O and 0.3 Å for Ga", "note": "The lattice lengths are the unstrained crystal's, and the bare levels the strained film's.", "hse06_gap_eV": 4.17, "r2scan_rvv10_gap_without_spin_orbit_coupling_eV": 2.97, "spin_orbit_coupling_included": true, "bare_ionisation_energy_eV": 8.23, "bare_electron_affinity_eV": 4.06}, "fit": "2 cells of Ga₂O₃(100) on 2 of Ba₂SnO₄(001), with [010] along [1-10], in 34.3 Å² and 122 atoms; the film is strained by +0.9% and −3.6% in the plane and +1.6% along its normal", "values": {"valence_offset_eV": -0.89, "conduction_offset_eV": -1.15, "work_of_separation_J_per_m2": 0.82, "shortest_distance_across_A": 1.97, "interface_dipole_eV": 2.48, "alignment": "staggered (type II), with the lower conduction edge in Ga₂O₃ and the higher valence edge in Ba₂SnO₄"}, "standard_errors": {}, "definitions": {"valence_offset_eV": "The film's valence edge less the substrate's.", "conduction_offset_eV": "The film's conduction edge less the substrate's.", "work_of_separation_J_per_m2": "The energy to part the interface into two relaxed slabs, with the film still strained.", "shortest_distance_across_A": "The shortest distance between an atom of the substrate and one of the film.", "interface_dipole_eV": "How far joining raises the film's levels against the substrate's, from where a common vacuum level puts them."}, "search": ["the learned potential PET-MAD, with D3's dispersion, relaxed 32 placings, and has a work of separation of 0.84 J/m² for this one", "Ba₂SnO₄ ends, before relaxing and in one cell of its face, in BaO, SnO₂ at 2.1 Å", "Ga₂O₃ ends, before relaxing and in one cell of its face, in GaO₂, Ga at 1.0 Å, O₂ at 2.1 Å"], "other_endings": [], "bonding": "shortest distance across 1.97 Å (Ga–O, the film's atom first); contacts within 1.17 times their covalent radii and 0.7 Å of both atoms' shortest: Ga–O 2.9 per nm² at 1.97 Å, Ga–Ba 8.7 per nm² at 2.98–3.60 Å, O–Ba 23.3 per nm² at 3.15–3.23 Å", "structure": {"cell_A": [[4.144, 4.144, 0.0], [-4.144, 4.144, 0.0], [0.0, 0.0, 56.0]], "symbols": "O Ba Sn O O Ba O O Ba Sn O O Ba O O Ba Sn O O Ba O O Ba Sn O O Ba O O Ba Sn O O Ba O O Ba Sn O O Ba O O O Ga Ga O O Ga Ga O O O O Ga Ga O O Ga Ga O O O O Ga Ga O O Ga Ga O O O O Ga Ga O O Ga Ga O O O O Ga Ga O O Ga Ga O O O O Ga Ga O O Ga Ga O O O O Ga Ga O O Ga Ga O O O O Ga Ga O O Ga Ga O O", "substrate_atoms": 42, "positions_from_the_learned_potential_A": [[4.14, 4.15, 7.02], [-2.07, 6.22, 7.11], [4.14, 4.14, 9.06], [-2.07, 4.14, 9.06], [-0.0, 2.07, 9.06], [2.07, 2.07, 11.0], [-0.0, 0.0, 11.12], [2.07, 2.07, 13.62], [0.0, 0.0, 13.75], [2.07, 2.07, 15.69], [0.0, 2.07, 15.69], [-2.07, 4.14, 15.69], [4.14, 4.14, 17.64], [2.07, 2.07, 17.76], [-4.14, 4.14, 20.27], [-2.07, 6.21, 20.4], [-4.14, 4.14, 22.33], [-2.04, 4.14, 22.32], [0.01, 2.1, 22.32], [-2.07, 6.21, 24.37], [-4.14, 4.15, 24.29], [-0.0, 4.15, 7.02], [-2.07, 2.07, 7.11], [-0.0, 4.14, 9.06], [2.07, 4.14, 9.06], [-0.0, 6.22, 9.06], [2.07, 6.22, 11.0], [-0.0, 4.15, 11.12], [-2.07, 2.07, 13.62], [0.0, 4.14, 13.75], [-2.07, 2.07, 15.69], [0.0, 6.22, 15.69], [2.07, 4.14, 15.69], [-0.0, 4.14, 17.64], [-2.07, 2.07, 17.76], [0.01, 4.15, 20.23], [-2.07, 2.07, 20.38], [0.01, 4.14, 22.31], [2.05, 4.14, 22.32], [0.01, 6.18, 22.32], [-2.07, 2.08, 24.22], [0.01, 4.14, 24.54], [1.91, 6.37, 48.98], [-4.03, 4.03, 48.96], [-2.09, 4.17, 48.69], [-1.06, 1.06, 48.1], [-0.03, 2.11, 46.99], [-2.07, 4.14, 46.8], [-3.13, 3.14, 45.73], [2.11, 4.11, 45.03], [-0.13, 0.13, 44.88], [-1.99, 1.99, 44.82], [-0.11, 2.17, 42.98], [0.09, 6.14, 42.89], [-2.14, 2.15, 42.8], [1.02, 1.05, 42.0], [-0.04, 0.04, 40.91], [-2.04, 2.05, 40.87], [-1.04, 3.11, 39.78], [0.05, 8.23, 38.97], [-2.18, 4.24, 38.88], [0.09, 2.0, 38.79], [4.04, 4.24, 36.95], [-1.98, 1.99, 36.86], [-0.06, 2.15, 36.77], [-3.12, 3.12, 35.96], [-2.11, 4.18, 34.87], [0.03, 2.05, 34.83], [-1.03, 1.04, 33.74], [0.05, 6.15, 32.93], [1.97, 6.31, 32.84], [-4.05, 4.06, 32.75], [-2.16, 4.25, 30.91], [2.18, 4.02, 30.83], [-0.05, 0.06, 30.73], [-0.97, 3.15, 29.98], [-2.09, 2.1, 29.01], [-4.12, 4.13, 28.76], [-3.1, 5.16, 27.66], [-2.06, 2.07, 27.2], [-0.13, 2.16, 26.72], [-1.97, 4.0, 26.7], [-0.16, 4.3, 48.98], [-1.96, 6.1, 48.96], [-0.02, 6.24, 48.69], [1.01, 3.14, 48.1], [2.04, 4.18, 46.99], [0.0, 6.22, 46.8], [-1.06, 5.21, 45.73], [0.03, 2.04, 45.03], [1.94, 2.21, 44.88], [0.08, 4.07, 44.82], [1.97, 4.24, 42.98], [-1.98, 4.07, 42.89], [-0.07, 4.22, 42.8], [3.09, 3.12, 42.0], [2.03, 2.11, 40.91], [0.03, 4.12, 40.87], [1.04, 5.19, 39.78], [-2.02, 6.16, 38.97], [-0.11, 6.31, 38.88], [2.16, 4.07, 38.79], [1.97, 2.17, 36.95], [0.1, 4.06, 36.86], [2.01, 4.22, 36.77], [-1.05, 5.19, 35.96], [-0.04, 6.25, 34.87], [2.1, 4.12, 34.83], [1.04, 3.11, 33.74], [-2.02, 4.08, 32.93], [-0.1, 4.24, 32.84], [-1.98, 6.14, 32.75], [-0.1, 6.31, 30.91], [0.13, 1.96, 30.83], [2.03, 2.12, 30.72], [1.0, 5.12, 29.98], [-0.01, 4.16, 28.82], [-2.05, 6.2, 28.74], [-1.01, 7.25, 27.66], [0.01, 4.14, 26.51], [1.99, 4.28, 26.72], [0.15, 6.13, 26.7]], "relaxed_positions_A": [[4.14, 4.15, 7.02], [-2.07, 6.22, 7.11], [4.14, 4.14, 9.06], [-2.07, 4.14, 9.06], [-0.0, 2.07, 9.06], [2.07, 2.07, 11.0], [-0.0, 0.0, 11.12], [2.07, 2.07, 13.62], [0.0, 0.0, 13.75], [2.07, 2.07, 15.69], [0.0, 2.07, 15.69], [-2.07, 4.14, 15.69], [4.14, 4.14, 17.64], [2.07, 2.07, 17.76], [-4.14, 4.14, 20.29], [-2.07, 6.21, 20.4], [-4.14, 4.14, 22.34], [-2.04, 4.14, 22.34], [0.0, 2.1, 22.33], [-2.07, 6.21, 24.38], [-4.14, 4.15, 24.3], [-0.0, 4.15, 7.02], [-2.07, 2.07, 7.11], [-0.0, 4.14, 9.06], [2.07, 4.14, 9.06], [-0.0, 6.22, 9.06], [2.07, 6.22, 11.0], [-0.0, 4.15, 11.12], [-2.07, 2.07, 13.62], [0.0, 4.14, 13.75], [-2.07, 2.07, 15.69], [0.0, 6.22, 15.69], [2.07, 4.14, 15.69], [0.0, 4.14, 17.64], [-2.07, 2.07, 17.76], [0.0, 4.15, 20.24], [-2.07, 2.07, 20.38], [0.0, 4.14, 22.32], [2.04, 4.14, 22.33], [0.0, 6.18, 22.34], [-2.07, 2.07, 24.22], [0.01, 4.14, 24.54], [1.91, 6.37, 48.98], [-4.03, 4.03, 48.96], [-2.1, 4.16, 48.69], [-1.06, 1.06, 48.1], [-0.04, 2.11, 46.98], [-2.07, 4.14, 46.79], [-3.13, 3.13, 45.72], [2.1, 4.11, 45.03], [-0.13, 0.13, 44.88], [-1.99, 1.99, 44.81], [-0.11, 2.17, 42.98], [0.09, 6.14, 42.89], [-2.14, 2.15, 42.8], [1.02, 1.05, 41.99], [-0.04, 0.04, 40.9], [-2.05, 2.05, 40.86], [-1.04, 3.11, 39.77], [0.05, 8.23, 38.96], [-2.18, 4.24, 38.87], [0.09, 2.0, 38.78], [4.04, 4.24, 36.94], [-1.98, 1.99, 36.85], [-0.06, 2.15, 36.76], [-3.12, 3.12, 35.96], [-2.11, 4.18, 34.86], [0.03, 2.05, 34.83], [-1.03, 1.04, 33.73], [0.05, 6.15, 32.93], [1.97, 6.31, 32.84], [-4.05, 4.06, 32.75], [-2.16, 4.25, 30.91], [2.18, 4.03, 30.83], [-0.05, 0.06, 30.73], [-0.98, 3.15, 29.97], [-2.09, 2.1, 29.0], [-4.13, 4.13, 28.76], [-3.1, 5.17, 27.66], [-2.06, 2.07, 27.2], [-0.14, 2.16, 26.72], [-1.98, 4.0, 26.7], [-0.16, 4.3, 48.98], [-1.96, 6.1, 48.96], [-0.02, 6.24, 48.69], [1.01, 3.14, 48.1], [2.04, 4.18, 46.98], [0.0, 6.21, 46.79], [-1.06, 5.21, 45.72], [0.03, 2.04, 45.03], [1.94, 2.21, 44.88], [0.08, 4.06, 44.81], [1.96, 4.24, 42.98], [-1.98, 4.07, 42.89], [-0.07, 4.22, 42.8], [3.09, 3.12, 41.99], [2.03, 2.11, 40.9], [0.03, 4.12, 40.86], [1.03, 5.18, 39.77], [-2.02, 6.15, 38.96], [-0.11, 6.31, 38.87], [2.16, 4.07, 38.78], [1.97, 2.16, 36.94], [0.09, 4.06, 36.85], [2.01, 4.22, 36.76], [-1.05, 5.19, 35.96], [-0.04, 6.25, 34.86], [2.1, 4.12, 34.83], [1.04, 3.11, 33.73], [-2.02, 4.08, 32.93], [-0.1, 4.24, 32.84], [-1.98, 6.14, 32.75], [-0.1, 6.31, 30.91], [0.12, 1.97, 30.83], [2.03, 2.12, 30.71], [1.0, 5.13, 29.97], [-0.01, 4.16, 28.82], [-2.05, 6.2, 28.74], [-1.02, 7.25, 27.66], [0.01, 4.14, 26.51], [1.99, 4.28, 26.72], [0.15, 6.12, 26.7]], "largest_force_eV_per_A": 0.013}, "run_times": ["structure search with the learned potential PET-MAD and D3 (122 atoms): 272 s on 16 vCPUs (AMD EPYC).", "r²SCAN+rVV10 potentials and edges of a bulk crystal in our DFT code, 2 runs (7 to 10 atoms): 5 to 6 s each on 16 vCPUs (AMD EPYC).", "HSE06 band edges of a bulk crystal in our DFT code, 2 runs (7 to 10 atoms): 8 to 10 s each on 16 vCPUs (AMD EPYC, Intel Xeon).", "r²SCAN+rVV10 relaxation of a slab in our DFT code, 3 runs (42 to 122 atoms): 36 to 722 s each on 16 vCPUs (AMD EPYC, Intel Xeon).", "r²SCAN+rVV10 single point of a slab in our DFT code, 3 runs (42 to 122 atoms): 14 to 249 s each on 16 vCPUs (AMD EPYC, Intel Xeon)."]}